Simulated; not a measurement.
{"formula": "Cs2HPO3", "space_group": "Pnma", "property": "orbital make-up of the electronic states", "method": {"name": "r²SCAN, with Löwdin's projections of the states", "program": "our DFT code", "known_error": "In our tests on 61 crystals, our DFT code and VASP agreed within 0.05 eV on a centre and 1 point on a share nine times in ten, but another choice of orbitals often changes a share by 10 to 60% of itself, and typically moves a centre by 0.1 eV, or by 0.3 for an early metal's d and 0.7 for a metal's p."}, "notes": ["Our DFT code projects the states on free atoms' orbitals, made orthogonal by Löwdin's method, and our own script averages over energy, so counts and shares are approximate.", "A shell's centre is the mean energy of the middle 80% of its filled states, over all its element's atoms, and its marks are the means around their 10% and 90% points. Its count includes its share of the bonds, so a formally empty shell has one too.", "What a shell has below the lowest energy that is counted, as in the 2s bands of N, O and F, is left out, so its count can be short.", "Energies are from the valence-band top, and states are counted down to −12 eV, or −17 for Cs 5p. A shell may have gaps between its marks, so its centre is a mean and needn't be a level. Weight in a distant band can pull a mark far out, and the centre too.", "The shares of the highest filled and the lowest empty state are means over any states that are degenerate with them. Those within 0.3 eV can differ, since a flatter band nearby can outweigh that state.", "The empty d shell of Cs isn't projected on, so the other atoms' shares take in part of that weight.", "These states are calculated without spin–orbit coupling, which would split Cs 5p.", "The remaining notes are on the crystal's structure and ground state.", "The gap in r²SCAN is typically 20 to 30% too narrow, by our tests."], "caution": "Some of these results are doubtful; see the notes after them.", "values": {"filled_shells": {"Cs 5p": {"electrons_per_atom": 5.9, "centre_eV": -6.64, "lower_mark_eV": -7.1, "upper_mark_eV": -5.7}, "H 1s": {"electrons_per_atom": 1.2, "centre_eV": -3.7, "lower_mark_eV": -7.8, "upper_mark_eV": -0.8}, "P 3p": {"electrons_per_atom": 1.5, "centre_eV": -4.81, "lower_mark_eV": -7.6, "upper_mark_eV": -3.2}, "O 2p": {"electrons_per_atom": 5.1, "centre_eV": -1.93, "lower_mark_eV": -5.1, "upper_mark_eV": -0.3}}, "shares_within_0.3_eV_of_the_valence_band_top_percent": {"O 2p": 98, "the rest": 2}, "shares_within_0.3_eV_of_the_conduction_band_bottom_percent": {"P 3p": 6, "O 2p": 6, "H 1s": 3, "the rest": 85}, "shares_of_the_highest_filled_state_percent": {"O 2p": 99, "the rest": 1}, "shares_of_the_lowest_empty_state_percent": {"P 3p": 6, "O 2p": 5, "H 1s": 3, "the rest": 85}}, "structure": {"cell": {"a": 8.261, "b": 6.415, "c": 11.029}, "sites": [["Cs", "4c", 0.0045, 0.25, 0.2203], ["Cs", "4c", 0.1645, 0.25, 0.581], ["H", "4c", 0.061, 0.25, 0.931], ["P", "4c", 0.2347, 0.25, 0.9179], ["O", "4c", 0.3007, 0.25, 0.0471], ["O", "8d", 0.2266, 0.5512, 0.3482]], "relaxed_in": "r²SCAN", "starting_structure": "a guess, made by putting other elements into another crystal's structure, and relaxing or resizing it with learned potentials"}, "ground_state": {"method": "r²SCAN", "program": "our DFT code", "energy_above_hull_meV_per_atom": 0, "magnetic_order": "none"}, "notes_on_the_results": {"notes": ["The highest energy at which Cs 5p holds most of the states is −6.01 eV, and the next band begins 1.15 eV above that.", "The rest of the states lies in shells that aren't named, such as most elements' outer s, or in no orbital, as between the atoms. At the conduction-band bottom it is so large that the named shells are a poor description. Most metals' empty p shells aren't projected on, so their neighbours' counts and shares take in part of that weight."]}, "run_times": {"this_property": ["Our DFT code, r²SCAN single point with density of states (28 atoms, 36 k-points, 315-point k-mesh for the density of states): 72 s on 16 vCPUs (Intel Xeon)."]}}